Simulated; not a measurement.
{"formula": "K4GaBr7", "space_group": "C2", "property": "band gap", "method": {"name": "HSE06, without phonons or spin–orbit coupling, but for the values that name the coupling", "program": "dft", "known_error": "In our tests on 31 oxides and halides of Zn, Cd, Ga, In, Ge, Sn or Sb, HSE06's gap was nearly always narrower than the measured one, by 0.55 eV on average."}, "notes": ["Coordinates of k are in the reciprocal axes of the conventional cell."], "values": {"band_gap_eV": 3.96, "gap_type": "direct", "valence_top_at": "Γ", "conduction_bottom_at": "Γ", "least_direct_gap_eV": 3.96, "band_gap_with_spin_orbit_eV": 3.89}, "structure": {"cell": {"a": 14.254, "b": 6.56, "c": 9.858, "beta": 114.35}, "sites": [["K", "4c", 0.1094, 0, 0.7836], ["K", "4c", 0.1426, 0.4882, 0.4888], ["Ga", "2a", 0, 0.5, 0], ["Br", "2a", 0, 0.8535, 0], ["Br", "4c", 0.0855, 0.4977, 0.7892], ["Br", "4c", 0.1269, 0.9851, 0.4705], ["Br", "4c", 0.1463, 0.329, 0.1621]], "relaxed_in": "r²SCAN+rVV10", "starting_structure": "a guess, made by putting other elements into a known structure and scaling its cell"}, "ground_state": {"method": "r²SCAN+rVV10", "program": "dft", "energy_above_hull_meV_per_atom": 79, "band_gap_eV": 3.19, "magnetic_order": "none"}, "notes_on_the_results": {"notes": ["The valence bands are as high at the zone-boundary point k = (0, 0, 0.5), to within 0.01 eV.", "The gap with spin–orbit coupling is HSE06's, less the 0.07 eV that the coupling takes from the gap in r²SCAN on this structure."]}, "run_times": {"this_property": ["HSE06 single point with band energies (12 atoms, 15 k-points, bands at 5 k-points): 31 s on 16 vCPUs (Intel Xeon).", "r²SCAN single point, 2 runs (12 atoms): 16 s (30 k-points) and 65 s (100 k-points) on 4 vCPUs (Intel Xeon).", "r²SCAN single point with band energies (12 atoms, 30 k-points, bands at 64 k-points): 20 s on 16 vCPUs (Intel Xeon).", "r²SCAN single point with band energies, 2 runs (12 atoms, 30 k-points): 37 s (bands at 17 k-points) and 56 s (bands at 28 k-points) on 4 vCPUs (Intel Xeon).", "r²SCAN+SOC single point with band energies (12 atoms, 30 k-points, with a search for the band edges over many further k-points): 77 s on 16 vCPUs (Intel Xeon).", "Together these used 46 vCPU-minutes.", "Of these, the runs added for a study of the band edges with spin–orbit coupling (methods run: r²SCAN, r²SCAN+SOC) used 37 vCPU-minutes.", "A calculation may also rest on runs that weren't added for it."]}}